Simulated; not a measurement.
{"formula": "Zr6Sb2P", "space_group": "P-62m", "property": "plasma frequency and Fermi velocity", "method": {"name": "r²SCAN", "program": "The DFT code and BoltzTraP2 26.3.1", "known_error": "In our tests on 28 metals, its plasma frequencies missed the measured ones by 13% in the median and were mostly too high, most of all in the magnets Fe and FeSn, at 1.7 and 2.6 times the measured."}, "notes": ["BoltzTraP2 interpolated the bands from 594 irreducible k-points. The sums over the Fermi surface are at 300 K, without spin–orbit coupling. The plasma frequency is Drude's, unscreened. All electrons are taken to have one mean free path λ, which isn't calculated. Correlations that make electrons heavier are left out."], "values": {"plasma_frequency_eV": 2.36, "rms_fermi_velocity_1e5_m_per_s": 2.27, "resistivity_times_mean_free_path_1e-16_ohm_m2": 23.2, "lowest_plasma_frequency_eV": 2.26, "highest_plasma_frequency_eV": 2.55, "resistivity_times_mean_free_path_along_best_axis_1e-16_ohm_m2": 19.0, "resistivity_times_mean_free_path_along_worst_axis_1e-16_ohm_m2": 26.0}, "structure": {"cell": {"a": 7.575, "c": 3.859}, "sites": [["Zr", "3f", 0.2413, 0, 0], ["Zr", "3g", 0.6124, 0, 0.5], ["Sb", "2c", "1/3", "2/3", 0], ["P", "1b", 0, 0, 0.5]], "relaxed_in": "r²SCAN", "starting_structure": "a guess, made by putting other elements into another crystal's structure, and relaxing or resizing it with learned potentials"}, "ground_state": {"method": "r²SCAN", "program": "dft", "energy_above_hull_meV_per_atom": 1, "magnetic_order": "none"}, "notes_on_the_results": {"notes": ["The plasma frequency is 2.26 eV in the ab plane and 2.55 along c, with a root mean square of 2.36. On their own k-mesh, these sums have 0.88 states per eV and atom at the Fermi level.", "The resistivity times λ is 26.0 × 10⁻¹⁶ Ω m² in the ab plane and 19.0 along c, with a harmonic mean of 23.2."]}, "run_times": {"this_property": ["r²SCAN single point with band energies, 2 runs (9 atoms, 270 k-points): 28 s (bands at 49 k-points) and 35 s (bands at 108 k-points) on 4 vCPUs (AMD EPYC).", "r²SCAN single point with band energies, 5 runs (9 atoms, 270 k-points): from 19 s to 34 s (both of those: bands at 320 k-points) on 16 vCPUs (AMD EPYC), summing to 2.1 min.", "BoltzTraP2, band interpolation and Boltzmann transport, 4 runs (9 atoms, 6 bands): from 4 s (49 irreducible k-points) to 7 s (594 irreducible k-points) on 4 vCPUs (AMD EPYC), summing to 20 s.", "Together these used 39 vCPU-minutes."]}}